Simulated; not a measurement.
{"property": "local vibrational modes of a defect", "host": "rhombohedral LaAlO₃", "formula": "LaAlO3", "defect": "N on a site of O paired with N on a site of O", "symbol": "N_O–N_O", "charge": "+4", "space_group_of_the_host": "R-3c", "series": ["Local modes of N on a site of O paired with another defect, in rhombohedral LaAlO₃", "Local modes of N_O–N_O in rhombohedral LaAlO₃, by charge", "Local modes of N_O–N_O(+4) across hosts"], "method": "Every value is calculated by DFT, and not measured, in the plane-wave PAW program VASP 6.6.1, and is in the meta-GGA r²SCAN unless it's under another method's name. The cell has 80 sites, on the lattice of r²SCAN in our DFT code, with one mean-value k-point, a cutoff of 500 eV and the PAW files Al, La_GW, N_GW_new and O_GW_new. Its charge has a uniform background, and its forces no correction for that. Each run began with a rough one in PBEsol, from neutral atoms, whose mismatch in charge can set off a BRMIX warning there. The form and spin that it starts from were the lowest at this charge in HSE06, in a search of many sites, shapes and spins in our DFT code, on an earlier build, in which this charge is stable for some Fermi levels. That leaves out states whose carrier spreads into the host's bands. Such a search misses a lower form in about 4% of cases. r²SCAN relaxed that start, and moved each light atom (N#2 and N#1) by ±0.02 Å along three axes. The other force constants began as the perfect supercell's in r²SCAN, with guessed springs for new bonds. Those that a local mode needs were then calculated, by further moves along it, until at least 95% of it lay along calculated moves. That analysis is by our own code. To compare methods, the screened hybrid HSE06 and the GGAs PBEsol and RPBE were each set to relax the defect in that cell, and to move it there along the highest of those modes, up to three (only the highest of a degenerate set), allowing for a small change in their shape. All keep that one lattice. Each method's own would change its values. There is no dispersion term, spin–orbit coupling, temperature or zero-point expansion of the lattice.", "lab_check": "For modes of heavier atoms, r²SCAN passed a check against 45 measured lines in semiconductors, with none in an oxide. It found no mode for one. Its harmonic values of the rest were 2.0% off on average and 9% at worst, and its changes between defects in one host were 8% off, with the right sign in 269 of the 270 that were over 3%. HSE06 was about 2% off, and PBEsol and RPBE 3 to 4% too low. Over both H and heavier atoms, 45 isotope shifts were 4.6% off. Most of the measured lines were read in abstracts, reviews and tables, and no mode in a gap of the host's bands was among them.", "known_error": "In 95 defects in oxides, nitrides and other crystals with wide gaps, a cell of about twice this size changed local modes by 0.5% on average and 2.6% at most, but for one that relaxed otherwise. A 2×2×2 k-mesh changed those of about 120 defects by 0.2% on average and 3% at most. Harder PAW files at 950 eV changed 115 defects' modes by 0.5% on average and 7% at most. Moving every atom changed three defects' by at most 0.2%. A mode near a band's edge can count as local in one cell and not in another, and one can be missed if it's weakly localised, above all in a gap, or if it lies mostly on a displaced neighbour. Under 1,000 cm⁻¹ HSE06's values, which come from its forces, are now and then rough. ", "definitions": "A local mode here lies outside the perfect crystal's phonon bands (over 1% above their top, or in a gap and 2.5% clear of them), and has at least 30% of its kinetic energy on the light atoms and their neighbours. The defect's other atoms may have modes of their own, which are given apart, and only where they were calculated and lie over 2% above the bands. The point group is that of the atoms within about 3 Å of the defect, to 0.05 Å. Modes that it makes degenerate are given as one, at their mean, since the cell's shape and its k-points can split them, and can lower the point group too. Wavenumbers are harmonic unless they're called anharmonic, and are for each element's commonest isotope. Whether a mode shows in infrared absorption or Raman scattering isn't calculated. A light atom's force constants and own wavenumbers are with every other atom held, along its three principal axes, and aren't lines of a spectrum. Its quartiles are those of the wavenumbers among which its kinetic energy along that axis is shared once all atoms move. Inside the host's bands these are rough, since they rest mostly on the perfect crystal's force constants, and are no sharp lines. A small v is a vacancy.", "notes": ["In the search r²SCAN preferred a somewhat different structure, so in r²SCAN this one may be metastable."], "structure_in_r²SCAN": {"shape": "One N lies 0.76 Å from a 6-fold site of O, with 1 N at 1.12 Å, 2 Al at 2.26 to 2.35 Å, 4 O at 2.40 to 2.57 Å and 2 La at 2.44 to 2.76 Å. One N lies 0.53 Å from a 6-fold site of O, with 1 N at 1.12 Å, 2 Al at 2.31 to 2.42 Å, 5 O at 2.37 to 2.80 Å and 2 La at 2.43 to 2.73 Å. A 6-fold site of O is empty, 3.01 Å from the N and 2.38 Å from the N. Those two atoms are 1.12 Å apart.", "point_group": "C1", "atoms_Å": {"N#1": "0.000 0.000 0.000", "N#2": "-0.552 0.970 0.065", "Al#3": "1.128 1.264 -1.494", "La#4": "-1.932 2.936 -0.283", "La#5": "1.018 -2.200 -0.276", "La#6": "1.099 1.205 2.221"}, "largest_force_left_eV/Å": 0.01}, "electrons_in_r²SCAN": {"net_spin_μB": 0, "least_gap_within_one_spin_at_the_k_point_eV": 2.08, "energies_of_other_net_spins_above_it_unrelaxed_eV": {"2 μB": 2.49}}, "top_of_the_host's_phonon_bands_in_r²SCAN": "767 cm⁻¹, from the force constants of a perfect cell of 160 sites. Those lack the long-range field of the longest longitudinal optical waves, which may lie higher, or in a gap. Without that field a gap among the optical bands can also close, and a mode in it then isn't listed.", "local_modes": [{"r²SCAN_wavenumber_cm⁻¹": 2247, "degeneracy": 1, "lies": "193% above the host's phonon bands", "motion": "It mainly stretches N#2–N#1.", "shares_of_its_kinetic_energy": {"N#1": 0.5, "N#2": 0.5}, "moves_for_a_longest_of_1": {"N#1": "0.49 -0.87 -0.06", "N#2": "-0.49 0.87 0.06"}, "changes_of_bonds_with_those_moves": {"N#1–N#2": 2.0, "N#2–La#4": -0.98, "N#2–La#6": 0.18, "N#1–Al#3": 0.22, "N#1–La#5": -1.0, "N#1–La#6": 0.24}, "direction_of_N#1's_move": "86° from the c axis", "isotopes_in_r²SCAN": [{"change": "¹⁵N in place of ¹⁴N at N#2 and N#1", "wavenumber_cm⁻¹": 2171, "shift_cm⁻¹": -75.9}], "by_method_cm⁻¹": {"r²SCAN": 2247, "HSE06": 2402, "PBEsol": 2154, "RPBE": 2147}, "methods'_range_as_%_of_their_mean": 11.4}], "light_atoms_in_r²SCAN": [{"atom": "N#2", "neighbours_Å": {"N#1": 1.118, "La#4": 2.428, "La#6": 2.726}, "principal_axes": [{"axis": "-0.50 0.87 0.05", "force_constant_eV/Å²": 134.2, "own_wavenumber_cm⁻¹": 1614, "quartiles_cm⁻¹": [440, 650, 2250]}, {"axis": "0.86 0.50 -0.07", "force_constant_eV/Å²": 6.43, "own_wavenumber_cm⁻¹": 353, "quartiles_cm⁻¹": [310, 340, 400]}, {"axis": "0.09 -0.01 1.00", "force_constant_eV/Å²": 4.5, "own_wavenumber_cm⁻¹": 296, "quartiles_cm⁻¹": [280, 290, 300]}]}, {"atom": "N#1", "neighbours_Å": {"N#2": 1.118, "Al#3": 2.259, "La#5": 2.44, "La#6": 2.755}, "principal_axes": [{"axis": "-0.49 0.87 0.06", "force_constant_eV/Å²": 134.2, "own_wavenumber_cm⁻¹": 1614, "quartiles_cm⁻¹": [440, 650, 2250]}, {"axis": "0.82 0.48 -0.31", "force_constant_eV/Å²": 6.92, "own_wavenumber_cm⁻¹": 367, "quartiles_cm⁻¹": [320, 360, 390]}, {"axis": "0.30 0.10 0.95", "force_constant_eV/Å²": 4.41, "own_wavenumber_cm⁻¹": 293, "quartiles_cm⁻¹": [250, 290, 300]}]}], "bonds_by_method_Å": {"N#1–N#2": {"r²SCAN": 1.118, "HSE06": 1.104, "PBEsol": 1.132, "RPBE": 1.133}}, "host_crystal": {"primitive_cell_Å": ["-2.6844 1.5498 4.3704", "-2.6844 -1.5498 -4.3704", "0.0000 -3.0997 4.3704"], "supercell_matrices": {"80 sites": [[0, 0, 2], [2, 0, 0], [0, 2, 0]]}}, "run_times": ["r²SCAN relaxation, force constants and local modes, in VASP, in the small cell, begun again by direct minimisation as density mixing had failed (80 atoms): 12,658 s on 16 vCPUs (Intel Xeon).", "HSE06 relaxation and displacements, in VASP, in the small cell (80 atoms): 4,414 s on 32 vCPUs (AMD EPYC).", "PBEsol relaxation and displacements, in VASP, in the small cell (80 atoms): 1,827 s on 16 vCPUs (AMD EPYC).", "RPBE relaxation and displacements, in VASP, in the small cell, begun again by direct minimisation as density mixing had failed (80 atoms): 2,638 s on 16 vCPUs (AMD EPYC).", "r²SCAN single point at another spin, in VASP, in the small cell (80 atoms): 526 s on 16 vCPUs (AMD EPYC)."]}